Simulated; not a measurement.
{"formula": "Ca2Nb2O7", "space_group": "P-1", "property": "Bader charges", "method": {"name": "r²SCAN, with Bader's analysis of the density", "program": "our DFT code", "known_error": "In our tests on over 100 crystals, our DFT code's and VASP's mean charges of an element differed by 0.01 e in the median, and by about 0.3 e at most, in perchlorates, where our DFT code's match a calculation with all the electrons."}, "notes": ["Sites are numbered by element in the order of the structure's list, and are given only where an element's atoms differ by 0.05 e or more.", "A Bader charge is not an oxidation state: in a salt it's usually smaller, and in an alloy it also counts how the atoms share the space.", "Our own script averages the atoms' charges, and gives any maximum of the density on a bond between two like atoms of a non-metal or metalloid to those atoms.", "The remaining notes are on the crystal's structure and ground state.", "In a wide-gap oxide of Ti, V, Nb, Ta, Mo or W, the gap in r²SCAN is typically 0 to 15% below the measured edge of absorption, by our tests."], "structure": {"cell": {"a": 6.922, "b": 7.282, "c": 7.302, "alpha": 82.17, "beta": 80, "gamma": 64.12}, "sites": [["Ca", "2i", 0.2417, 0.3467, 0.3411], ["Ca", "2i", 0.252, 0.743, 0.9678], ["Nb", "2i", 0.2342, 0.8429, 0.453], ["Nb", "2i", 0.2898, 0.2426, 0.839], ["O", "2i", 0.0494, 0.14, 0.4248], ["O", "2i", 0.1325, 0.1065, 0.9638], ["O", "2i", 0.1338, 0.4245, 0.6647], ["O", "2i", 0.2769, 0.6627, 0.2838], ["O", "2i", 0.3421, 0.3789, 0.0114], ["O", "2i", 0.3853, 0.7445, 0.6529], ["O", "2i", 0.4521, 0.9438, 0.2898]], "relaxed_in": "r²SCAN", "starting_structure": "a guess, made by putting other elements into another crystal's structure, and relaxing or resizing it with learned potentials"}, "values": {"mean_charges_e": {"Ca": 1.65, "Nb": 2.72, "O": -1.25}, "charges_of_unlike_sites_e": {"Nb1": 2.77, "Nb2": 2.68, "O1": -1.25, "O2": -1.25, "O3": -1.23, "O4": -1.22, "O5": -1.31, "O6": -1.23, "O7": -1.26}, "mean_basin_volumes_Å3": {"Ca": 12.3, "Nb": 11.0, "O": 16.6}}, "ground_state": {"method": "r²SCAN", "program": "our DFT code", "energy_above_hull_meV_per_atom": 62, "magnetic_order": "none"}, "notes_on_the_results": {"notes": ["The remaining notes are on the crystal's structure and ground state.", "The crystal lies 62 meV per atom above another structure of this formula, in space group Pna2_1."]}, "run_times": {"this_property": ["Our DFT code, r²SCAN single point with Bader charges (22 atoms, 120 k-points): 16 s on 16 vCPUs (AMD EPYC)."]}}